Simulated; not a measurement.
{"formula": "Ba5Ta2O10", "space_group": "Cmc2_1", "property": "band gap", "method": {"name": "HSE06, without phonons or spin–orbit coupling, but for the values that name the coupling", "program": "dft"}, "notes": ["HSE06's band edges were sought on its k-mesh, at points where the ground state's bands lie at or near their edges, and where its own levels pointed to a narrower gap. So a place that symmetry doesn't fix is usually taken from those bands, and is only rough.", "The change that spin–orbit coupling makes to the gap is from HSE06 made self-consistent with it.", "Coordinates of k are in the reciprocal axes of the conventional cell."], "values": {"band_gap_eV": 4.39, "gap_type": "indirect", "valence_top_at": "near k = (0.22, 1, 0)", "conduction_bottom_at": "Γ", "least_direct_gap_eV": 4.46, "least_direct_gap_at": "Γ", "band_gap_with_spin_orbit_eV": 4.38, "least_direct_gap_with_spin_orbit_eV": 4.45}, "structure": {"cell": {"a": 6.058, "b": 10.594, "c": 18.192}, "sites": [["Ba", "4a", 0, -0.0014, 0], ["Ba", "4a", 0, 0.0067, 0.2686], ["Ba", "4a", 0, 0.3138, 0.1122], ["Ba", "4a", 0, 0.3256, 0.8854], ["Ba", "4a", 0, 0.3442, 0.6567], ["Ta", "4a", 0, 0.3328, 0.4637], ["Ta", "4a", 0, 0.3434, 0.3033], ["O", "4a", 0, 0.0718, 0.1334], ["O", "4a", 0, 0.1941, 0.3734], ["O", "4a", 0, 0.475, 0.5259], ["O", "4a", 0, 0.4863, 0.7651], ["O", "8b", 0.2198, 0.4078, 0.3882], ["O", "8b", 0.2299, 0.2368, 0.5094], ["O", "8b", 0.2389, 0.2851, 0.2451]], "relaxed_in": "r²SCAN", "starting_structure": "a guess, made by putting other elements into another crystal's structure, and relaxing or resizing it with learned potentials"}, "ground_state": {"method": "r²SCAN", "program": "dft", "energy_above_hull_meV_per_atom": 5, "band_gap_eV": 3.44, "band_gap_with_spin_orbit_eV": 3.43, "magnetic_order": "none"}, "notes_on_the_results": {"on_the_method": {"known_error": "In our tests on 35 oxides of early transition metals to which it gave over 4 eV, HSE06's gap was always wider than the measured one, mostly an edge of absorption, by 1.0 eV on average."}}, "run_times": {"this_property": ["HSE06 single point with band energies, 2 runs (34 atoms, 9 k-points): 50 s (bands at 1 k-point) and 57 s (bands at 2 k-points) on 16 vCPUs (AMD EPYC).", "HSE06+SOC single point with band energies (34 atoms, 9 k-points, bands at 1 k-point): 2.4 min on 32 vCPUs (AMD EPYC).", "Together these used 1.7 vCPU-hours."]}}